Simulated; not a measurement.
{"material": "I4₁md NbP(101) on F-43m GaSb(110)", "family": "metals on semiconductors and insulators", "design": {"substrate": "GaSb", "film": "NbP", "fit": 1}, "method": "One abrupt interface between two stoichiometric slabs in vacuum, at 0 K, with the film strained to the substrate. Indices are on the axes of each space group's standard setting. Each crystal was relaxed beforehand in r²SCAN+rVV10 in VASP. The learned potential PET-MAD ranked its faces and endings, and with D3 chose the arrangement, and but for magnetic metals and some other magnets set the film's thinning and inner displacements and each slab's far face, which DFT holds as they are. r²SCAN+rVV10 in our DFT code (PAW, 480 eV, dipole correction) relaxed up to 6 Å on each side of the interface, and the same atoms of each slab alone, for up to three pairs of endings. The values are those of the pair with the highest work of separation less the cost of its two cuts, which is the potential's less what the bare slabs gain in DFT. Band edges are those of the unstrained bulk crystals in HSE06, plus any spin–orbit shift from r²SCAN in VASP, lined up by the atoms' potentials in each slab's middle, and followed to the interface along any field there.", "check_against_measurements": {"summary": "The barriers were compared with published measurements on 249 pairs, whatever face was measured and with a pair's two barriers related by its measured gap, and were 0.45 eV off for electrons and 0.53 for holes (root mean square), with the largest misses on wide gaps. Their differences between two substrates under one metal beat predicting none, though for electrons only narrowly without the gaps of over 5 eV, but those between two metals on one substrate didn't: they were 0.44 eV off against 0.38, though 70% of those measured at 0.2 eV or more had the right sign. The works were compared with those of 62 pairs, mostly from liquid drops on ceramics or glass and then raised by 28% (the median by which the solid metals' calculated surface energies exceed their liquids' measured surface tensions), and were 0.76 J/m² too high on average, most of all on nitrides, SiC and diamond, and their differences were worse than predicting none (1.04 against 0.54 J/m²). The dipole is unchecked. Where two metals' barriers were calculated to differ by 0.65 eV or more, the measured difference was typically a third of that, so a ranking of metals is the calculation's, and may not hold in real contacts. The 25 electron barriers that were calculated at 0.6 eV or less, with 1.5 eV or more for holes, were 0.5 eV too low on average. About a fifth of the library was added after this comparison: most of its magnets, ordered alloys and semimetals, every crystal of over 24 atoms, and those with Pr, Nd or a noble gas. Eleven electron barriers with those metals, seven of them Cr's, were then 0.77 eV off, or 0.43 without Cr on BN, which was 2.2 eV too low. Three more were stopped unfinished.", "properties": {"electron barrier": {"bar": "missed, with an error in a change of substrate of 0.63 eV, against a bar of 0.40 and 1.31 for predicting no change", "least_change_taken_as_resolved": "0.65 eV"}, "hole barrier": {"bar": "missed, with an error in a change of substrate of 0.80 eV, against a bar of 0.40 and 1.71 for predicting no change", "least_change_taken_as_resolved": "0.8 eV"}}, "failed": {"a barrier's change between two metals on one substrate": "an error of 0.44 eV, against a bar of 0.40 and 0.38 for predicting no change", "work of separation": "an error in a change of 1.04 J/m², against a bar of 0.45 and 0.54 for predicting no change"}}, "known_limit": "Against measurements of liquid metals on crystals with a gap, this method's works of separation did worse than predicting no change. They are those of ideal, clean faces, and can be many times the measured ones, above all on diamond, SiC and nitrides. Our DFT code often warns that a k-mesh, which is shifted off Γ, lacks the crystal's symmetry. For 107 bulk crystals with that warning, the HSE06 gaps were within 0.1 eV of VASP's. Its effect on the slabs is untested.", "warnings": ["Nothing tests how far the two crystals would react in time, or whether this interface could be grown. Other faces, endings or oxygen contents can give very different values."], "caution": "Some of these results are doubtful; see the notes after them.", "substrate": {"formula": "GaSb", "space_group": "F-43m", "lattice_lengths_A": [6.11, 6.11, 6.11], "face": "(110)", "cells_in_the_ending": 1, "outer_planes_before_relaxing": "GaSb, GaSb at 2.2 Å", "on_the_relaxed_bare_face": "each element's outermost atom lies at a depth of 0.0 Å for Sb and 0.8 Å for Ga", "hse06_gap_eV": 0.61, "r2scan_rvv10_gap_without_spin_orbit_coupling_eV": 0.49, "spin_orbit_coupling_included": true, "bare_ionisation_energy_eV": 4.56, "bare_electron_affinity_eV": 3.94}, "film": {"formula": "NbP", "space_group": "I4_1md", "lattice_lengths_A": [3.334, 3.334, 11.399], "face": "(101)", "cells_in_the_ending": 1, "outer_planes_before_relaxing": "P, Nb at 0.5 Å, Nb at 1.3 Å, P at 2.4 Å", "on_the_relaxed_bare_face": "each element's outermost atom lies at a depth of 0.0 Å for P and 0.5 Å for Nb", "note": "The lattice lengths are the unstrained crystal's, and the bare levels the strained film's.", "bare_work_function_eV": 4.54}, "fit": "5 cells of NbP(101) on 4 of GaSb(110), with [15-1] along [1-1-1], in 105.6 Å² and 168 atoms; the film is strained by +3.6% and +2.9% in the plane and −2.3% along its normal", "values": {"electron_barrier_eV": 0.22, "hole_barrier_eV": 0.39, "work_of_separation_J_per_m2": 1.65, "shortest_distance_across_A": 2.39, "interface_dipole_eV": 0.37}, "standard_errors": {"electron_barrier_eV": 0.2, "hole_barrier_eV": 0.2, "interface_dipole_eV": 0.2}, "definitions": {"electron_barrier_eV": "The substrate's conduction edge less the Fermi level.", "hole_barrier_eV": "The Fermi level less the substrate's valence edge.", "work_of_separation_J_per_m2": "The energy to part the interface into two relaxed slabs, with the film still strained.", "shortest_distance_across_A": "The shortest distance between an atom of the substrate and one of the film.", "interface_dipole_eV": "How far joining raises the film's levels against the substrate's, from where a common vacuum level puts them.", "standard_errors": "Rough allowances for tied endings, a field in a slab, charge in r²SCAN's bands or a semimetal's gap on the k-mesh. They aren't statistical, and leave out the method's own error."}, "search": ["the learned potential PET-MAD, with D3's dispersion, relaxed 32 placings of 2 pairs of endings, and has a work of separation of 1.90 J/m² for this one", "GaSb ends, before relaxing and in one cell of its face, in GaSb, GaSb at 2.2 Å", "NbP ends, before relaxing and in one cell of its face, in P, Nb at 0.5 Å, Nb at 1.3 Å, P at 2.4 Å"], "other_endings": ["in the same DFT with NbP ending in P, P at 0.8 Å, Nb at 1.3 Å, Nb at 2.1 Å, which ranks 0.43 J/m² behind: electron barrier 0.60 eV, hole barrier 0.01 eV, dipole +0.88 eV and work of separation 1.40 J/m², with a bare work function of 5.42 eV for NbP and P–Ga nearest across (its joined cell's furthest atom, of Ga, moved 0.47 Å)"], "bonding": "shortest distance across 2.39 Å (P–Ga, the film's atom first); contacts within 1.17 times their covalent radii and 0.7 Å of both atoms' shortest: P–Ga 4.7 per nm² at 2.39–2.50 Å, Nb–Ga 4.7 per nm² at 2.59–2.78 Å, Nb–Sb 11.4 per nm² at 2.79–3.22 Å", "structure": {"cell_A": [[8.64, 6.11, 0.0], [-8.64, 6.11, 0.0], [0.0, 0.0, 50.4]], "symbols": "Ga Sb Ga Sb Ga Sb Ga Sb Ga Sb Ga Sb Ga Sb Ga Sb Ga Sb Ga Sb Ga Sb Ga Sb Ga Sb Ga Sb Ga Sb Ga Sb Ga Sb Ga Sb Ga Sb Ga Sb Ga Sb Ga Sb Ga Sb Ga Sb Ga Sb Ga Sb Ga Sb Ga Sb Ga Sb Ga Sb Ga Sb Ga Sb Ga Sb Ga Sb Ga Sb Ga Sb Ga Sb Ga Sb Ga Sb Ga Sb Ga Sb Ga Sb Ga Sb Ga Sb P Nb Nb P P Nb Nb P P Nb Nb P P Nb Nb P P Nb Nb P P Nb Nb P P Nb Nb P P Nb Nb P P Nb Nb P P Nb Nb P P Nb Nb P P Nb Nb P P Nb Nb P P Nb Nb P P Nb Nb P P Nb Nb P P Nb Nb P P Nb Nb P P Nb Nb P P Nb Nb P", "substrate_atoms": 88, "positions_from_the_learned_potential_A": [[-0.01, 6.57, 8.42], [-2.17, 7.85, 7.64], [-2.16, 9.14, 9.98], [0.0, 10.68, 10.11], [-4.32, 6.12, 12.25], [-2.16, 7.66, 12.21], [-2.16, 9.16, 14.4], [4.32, 4.58, 14.4], [-4.32, 6.11, 16.56], [-2.16, 7.64, 16.56], [-2.16, 9.16, 18.72], [4.32, 4.58, 18.72], [-4.32, 6.11, 20.88], [-2.16, 7.64, 20.88], [-2.16, 9.16, 23.04], [4.32, 4.58, 23.04], [-4.28, 6.18, 25.11], [-2.11, 7.69, 25.29], [-2.01, 9.25, 27.49], [4.39, 4.53, 27.14], [-4.29, 5.93, 29.27], [-1.81, 8.17, 29.92], [-4.33, 6.57, 8.42], [2.15, 1.74, 7.64], [2.16, 3.03, 9.98], [4.32, 4.57, 10.11], [0.0, 0.01, 12.25], [2.16, 1.55, 12.21], [2.16, 3.05, 14.4], [-0.0, 4.58, 14.4], [0.0, 0.0, 16.56], [2.16, 1.53, 16.56], [2.16, 3.05, 18.72], [-0.0, 4.58, 18.72], [0.0, 0.0, 20.88], [-6.48, 7.64, 20.88], [2.16, 3.05, 23.04], [-0.0, 4.58, 23.04], [-0.0, 12.21, 25.17], [-6.47, 7.61, 25.18], [2.28, 2.98, 27.36], [-0.01, 4.3, 27.17], [0.0, 0.65, 29.5], [-5.73, 8.14, 29.79], [4.31, 6.57, 8.42], [2.15, 7.85, 7.64], [2.16, 9.14, 9.98], [-4.32, 4.57, 10.11], [0.0, 6.12, 12.25], [2.16, 7.66, 12.21], [2.16, 9.16, 14.4], [-0.0, 10.69, 14.4], [0.0, 6.11, 16.56], [2.16, 7.64, 16.56], [2.16, 9.16, 18.72], [-0.0, 10.69, 18.72], [0.0, 6.11, 20.88], [2.16, 7.64, 20.88], [2.16, 9.16, 23.04], [-0.0, 10.69, 23.04], [-0.0, 6.11, 25.18], [2.11, 7.69, 25.29], [2.0, 9.25, 27.49], [-0.0, 10.99, 27.48], [0.0, 5.17, 29.54], [1.8, 8.17, 29.92], [-0.01, 0.46, 8.42], [-2.17, 1.74, 7.64], [-2.16, 3.03, 9.98], [0.0, 4.57, 10.11], [4.32, 6.12, 12.25], [-2.16, 1.55, 12.21], [-2.16, 3.05, 14.4], [-4.32, 4.58, 14.4], [4.32, 6.11, 16.56], [-2.16, 1.53, 16.56], [-2.16, 3.05, 18.72], [-4.32, 4.58, 18.72], [4.32, 6.11, 20.88], [6.48, 7.64, 20.88], [-2.16, 3.05, 23.04], [-4.32, 4.58, 23.04], [4.28, 6.18, 25.11], [6.46, 7.61, 25.19], [-2.29, 2.97, 27.37], [-4.4, 4.53, 27.14], [4.27, 5.92, 29.27], [5.72, 8.14, 29.8], [-0.01, 10.61, 42.76], [-1.73, 6.59, 41.58], [-1.73, 10.03, 40.97], [0.0, 8.1, 40.54], [-0.0, 11.36, 39.59], [-1.73, 7.64, 38.64], [-1.73, 10.9, 37.8], [-0.0, 9.03, 37.34], [-0.0, 0.11, 36.52], [-1.73, 8.58, 35.5], [6.91, 5.74, 34.71], [-0.0, 9.98, 34.21], [-1.73, 7.17, 33.42], [-1.73, 9.51, 32.37], [0.0, 6.75, 31.61], [0.0, 10.87, 31.14], [-5.19, 4.5, 42.76], [1.73, 6.59, 41.58], [1.73, 10.03, 40.97], [3.46, 8.1, 40.54], [-5.19, 5.25, 39.59], [1.73, 7.64, 38.64], [1.73, 10.9, 37.8], [3.45, 9.03, 37.34], [-5.19, 6.22, 36.52], [1.73, 8.58, 35.5], [-6.91, 5.74, 34.7], [-5.17, 3.86, 34.19], [1.73, 7.17, 33.42], [1.73, 9.51, 32.38], [3.48, 6.67, 31.63], [-5.15, 4.78, 31.2], [-1.74, 4.5, 42.76], [5.19, 6.59, 41.58], [-3.46, 3.92, 40.97], [-1.73, 1.99, 40.54], [-1.73, 5.25, 39.59], [5.18, 7.64, 38.64], [-3.46, 4.79, 37.8], [-1.73, 2.92, 37.34], [-1.73, 6.22, 36.52], [-3.45, 2.47, 35.5], [-3.45, 5.74, 34.7], [-1.72, 3.87, 34.2], [5.18, 7.15, 33.42], [-3.41, 3.36, 32.35], [6.95, 6.53, 31.7], [-1.71, 4.85, 31.17], [5.18, 4.5, 42.76], [-5.18, 6.59, 41.58], [3.46, 3.92, 40.97], [-3.46, 8.1, 40.54], [5.18, 5.25, 39.59], [-5.18, 7.64, 38.64], [3.46, 4.79, 37.8], [-3.46, 9.03, 37.34], [5.18, 6.22, 36.52], [3.45, 2.47, 35.5], [3.45, 5.74, 34.7], [5.16, 3.86, 34.19], [-5.19, 7.15, 33.42], [3.41, 3.36, 32.35], [-3.47, 6.67, 31.63], [5.15, 4.78, 31.2], [1.72, 4.5, 42.76], [0.0, 0.48, 41.58], [0.0, 3.92, 40.97], [1.73, 1.99, 40.54], [1.73, 5.25, 39.59], [0.0, 1.53, 38.64], [-0.0, 4.79, 37.8], [1.73, 2.92, 37.34], [1.73, 6.22, 36.52], [0.0, 2.47, 35.51], [0.0, 5.74, 34.7], [1.72, 3.88, 34.2], [0.0, 1.07, 33.41], [0.0, 3.43, 32.42], [-6.95, 6.53, 31.7], [1.71, 4.85, 31.16]], "relaxed_positions_A": [[-0.01, 6.57, 8.42], [-2.17, 7.85, 7.64], [-2.16, 9.14, 9.98], [0.0, 10.68, 10.11], [-4.32, 6.12, 12.25], [-2.16, 7.66, 12.21], [-2.16, 9.16, 14.4], [4.32, 4.58, 14.4], [-4.32, 6.11, 16.56], [-2.16, 7.64, 16.56], [-2.16, 9.16, 18.72], [4.32, 4.58, 18.72], [-4.32, 6.11, 20.88], [-2.16, 7.64, 20.88], [-2.16, 9.16, 23.04], [4.32, 4.58, 23.04], [-4.28, 6.18, 25.11], [-2.1, 7.69, 25.29], [-2.02, 9.26, 27.49], [4.38, 4.54, 27.13], [-4.17, 5.95, 29.24], [-1.81, 8.16, 29.9], [-4.33, 6.57, 8.42], [2.15, 1.74, 7.64], [2.16, 3.03, 9.98], [4.32, 4.57, 10.11], [0.0, 0.01, 12.25], [2.16, 1.55, 12.21], [2.16, 3.05, 14.4], [0.0, 4.58, 14.4], [0.0, 0.0, 16.56], [2.16, 1.53, 16.56], [2.16, 3.05, 18.72], [0.0, 4.58, 18.72], [0.0, 0.0, 20.88], [-6.48, 7.64, 20.88], [2.16, 3.05, 23.04], [0.0, 4.58, 23.04], [-0.0, 12.24, 25.15], [-6.46, 7.61, 25.17], [2.29, 2.95, 27.38], [-0.0, 4.29, 27.19], [0.0, 0.49, 29.51], [-5.7, 8.17, 29.83], [4.31, 6.57, 8.42], [2.15, 7.85, 7.64], [2.16, 9.14, 9.98], [-4.32, 4.57, 10.11], [0.0, 6.12, 12.25], [2.16, 7.66, 12.21], [2.16, 9.16, 14.4], [0.0, 10.69, 14.4], [0.0, 6.11, 16.56], [2.16, 7.64, 16.56], [2.16, 9.16, 18.72], [0.0, 10.69, 18.72], [0.0, 6.11, 20.88], [2.16, 7.64, 20.88], [2.16, 9.16, 23.04], [0.0, 10.69, 23.04], [-0.0, 6.09, 25.2], [2.1, 7.69, 25.29], [2.01, 9.26, 27.49], [-0.0, 11.0, 27.43], [0.0, 5.26, 29.52], [1.81, 8.16, 29.9], [-0.01, 0.46, 8.42], [-2.17, 1.74, 7.64], [-2.16, 3.03, 9.98], [0.0, 4.57, 10.11], [4.32, 6.12, 12.25], [-2.16, 1.55, 12.21], [-2.16, 3.05, 14.4], [-4.32, 4.58, 14.4], [4.32, 6.11, 16.56], [-2.16, 1.53, 16.56], [-2.16, 3.05, 18.72], [-4.32, 4.58, 18.72], [4.32, 6.11, 20.88], [6.48, 7.64, 20.88], [-2.16, 3.05, 23.04], [-4.32, 4.58, 23.04], [4.27, 6.18, 25.11], [6.46, 7.61, 25.17], [-2.3, 2.95, 27.38], [-4.38, 4.54, 27.13], [4.17, 5.95, 29.24], [5.7, 8.16, 29.83], [-0.01, 10.61, 42.78], [-1.72, 6.59, 41.61], [-1.73, 10.03, 41.0], [0.0, 8.1, 40.56], [-0.0, 11.36, 39.62], [-1.73, 7.64, 38.67], [-1.73, 10.9, 37.83], [0.0, 9.03, 37.37], [-0.0, 0.11, 36.55], [-1.74, 8.58, 35.52], [6.91, 5.73, 34.72], [0.0, 9.97, 34.23], [-1.74, 7.16, 33.42], [-1.76, 9.51, 32.4], [-0.0, 6.78, 31.61], [-0.0, 10.85, 31.18], [-5.19, 4.51, 42.78], [1.73, 6.59, 41.61], [1.73, 10.03, 41.0], [3.46, 8.1, 40.56], [-5.18, 5.25, 39.62], [1.73, 7.64, 38.67], [1.73, 10.9, 37.83], [3.46, 9.03, 37.37], [-5.18, 6.22, 36.55], [1.74, 8.58, 35.52], [-6.91, 5.73, 34.72], [-5.16, 3.87, 34.23], [1.74, 7.16, 33.42], [1.76, 9.51, 32.4], [3.49, 6.68, 31.62], [-5.12, 4.78, 31.17], [-1.73, 4.51, 42.78], [5.19, 6.59, 41.61], [-3.45, 3.92, 41.0], [-1.73, 1.99, 40.56], [-1.73, 5.25, 39.62], [5.19, 7.64, 38.67], [-3.45, 4.79, 37.83], [-1.73, 2.92, 37.37], [-1.73, 6.22, 36.55], [-3.45, 2.47, 35.53], [-3.45, 5.74, 34.71], [-1.72, 3.88, 34.24], [5.2, 7.16, 33.42], [-3.42, 3.39, 32.39], [6.94, 6.5, 31.7], [-1.68, 4.85, 31.16], [5.18, 4.51, 42.78], [-5.18, 6.59, 41.61], [3.46, 3.92, 41.0], [-3.45, 8.1, 40.56], [5.18, 5.25, 39.62], [-5.18, 7.64, 38.67], [3.46, 4.79, 37.83], [-3.46, 9.03, 37.37], [5.18, 6.22, 36.55], [3.45, 2.47, 35.53], [3.45, 5.74, 34.71], [5.16, 3.87, 34.23], [-5.2, 7.16, 33.42], [3.42, 3.39, 32.39], [-3.48, 6.68, 31.62], [5.12, 4.78, 31.17], [1.72, 4.51, 42.78], [0.0, 0.48, 41.61], [0.0, 3.92, 41.0], [1.73, 1.99, 40.56], [1.73, 5.25, 39.62], [0.0, 1.53, 38.67], [0.0, 4.79, 37.83], [1.73, 2.92, 37.37], [1.73, 6.22, 36.55], [0.0, 2.46, 35.53], [0.0, 5.75, 34.71], [1.72, 3.88, 34.24], [0.0, 1.06, 33.42], [0.0, 3.48, 32.44], [-6.94, 6.5, 31.7], [1.68, 4.85, 31.16]], "largest_force_eV_per_A": 0.032}, "notes_on_the_results": {"warnings": ["The Fermi level has reached r²SCAN's own conduction band, whose carriers hold it back, so the barriers are less sure. The edges are read just behind the relaxed atoms.", "The crystals have begun to react or mix, and the values include that. These atoms have lost at least half of their shortest bonds to their own crystal, and are bonded to the other: 1 Ga of GaSb (from Sb to P)."]}, "run_times": ["structure search with the learned potential PET-MAD and D3 (168 atoms): 257 s on 16 vCPUs (AMD EPYC).", "r²SCAN+rVV10 potentials and edges of a bulk crystal in our DFT code (2 atoms): 4 s on 16 vCPUs (AMD EPYC).", "HSE06 band edges of a bulk crystal in our DFT code (2 atoms): 8 s on 16 vCPUs (AMD EPYC).", "r²SCAN+rVV10 relaxation of a slab in our DFT code, 5 runs (80 to 168 atoms): 62 to 655 s each on 16 vCPUs (AMD EPYC, Intel Xeon).", "r²SCAN+rVV10 single point of a slab in our DFT code, 2 runs (168 atoms): 360 to 412 s each on 60 vCPUs (Intel Xeon).", "r²SCAN+rVV10 single point of a slab in our DFT code, 3 runs (80 to 88 atoms): 65 to 189 s each on 16 vCPUs (AMD EPYC)."]}